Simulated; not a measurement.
{"property": "how strain changes a point defect's energies", "host": "zinc-blende BN", "formula": "BN", "defect": "Si on a site of B paired with an interstitial H", "symbol": "Si_B–H_i", "method": "Plane-wave PAW DFT, in a supercell of 256 sites with one k-point away from Γ, Gaussian smearing of 0.01 eV and no symmetry, at 0 K and without vibrations, dispersion or spin–orbit coupling. Each charge starts from its own lowest site, structure and spin, which a search of many sites, rebonded shapes and random moves had found in r²SCAN and HSE06, without strain and with an older build. HSE06 relaxed the atoms to 0.005 eV/Å without strain, and to 0.01 at each strain of the series. DD-r²SCAN and r²SCAN each moved the atoms again, without strain. Each method has its own lattice and elastic constants, and its cutoff's middle is 510 eV in HSE06, 570 eV in DD-r²SCAN and 570 eV in r²SCAN. DD-r²SCAN is a dielectric-dependent global hybrid on r²SCAN, whose 22.4% of exact exchange is the inverse of r²SCAN's optical permittivity. G₀W₀ gives only the slope of the host's gap, on r²SCAN's orbitals and lattice and among 6×6×6 k-points. Each relaxed cell was searched for lower electronic states. A strained one starts from the unstrained structure and magnetic order, so another form may come lower under strain. Dipoles come from the stress less the perfect supercell's, averaged over the defect's own symmetry. Charged formation energies have Kumagai and Oba's correction, with r²SCAN's static permittivity and its slope in the strain. Their dipoles take the band edge's own slope, in place of the program's estimated offset.", "known_error": "Against measurements, and as a share of their mean size, HSE06 missed the volumes of 12 dopants in Si, Ge, GaAs and diamond by 20% on average, the pressure shifts of 16 levels in Si, Ge, GaAs and InP by 19%, and the traceless dipoles of 6 defects in Si and diamond by 26%, with every clear sign right. Most of those levels' shifts are largely the band's own. No other host was checked, and so no oxide or nitride.", "definitions": "Strain and stress are positive in tension. The conventional cell's a lies along x and its b in the plane of x and y, and tensors are listed as xx, yy, zz, yz, xz and xy. The elastic dipole is minus the formation energy's slope in the strain, with the atoms' chemical potentials fixed. The relaxation volume is that energy's slope in the pressure, where 1 Å³ is 6.24 meV/GPa. It's the crystal's change of volume at a fixed number of sites. An atom's listed neighbours are only its nearest, and may leave out bonds that are over about a tenth longer. A charged defect's values depend on where its electrons go, and have the Fermi level tied to the valence band's top unless they name the conduction band. Where a strain splits either edge, dipoles and slopes take its mean, while the series takes the highest valence state and the lowest conduction one. Under biaxial strain the crystal is a film on the named plane with a free face, and under uniaxial stress a bar along the named direction with free sides, both by linear elasticity. Slopes are for the printed orientation under each equivalent plane or direction. The series takes at each sign the one that lowers the energy most, as if the defect could turn. Each charge is oriented and turned by itself, so the difference of two charges' printed slopes needn't be a level's.", "notes": ["At the charge +2: In the search this pair lay above its separated parts at every Fermi level, so it isn't bound, and would last only while they can't move."], "host_crystal": {"space_group": "F-43m", "a_b_c_Å": {"HSE06": [3.596, 3.596, 3.596], "DD-r²SCAN": [3.592, 3.592, 3.592], "r²SCAN": [3.61, 3.61, 3.61]}, "volume_per_atom_Å3": {"HSE06": 5.81, "DD-r²SCAN": 5.79, "r²SCAN": 5.88}, "bulk_modulus_GPa": {"HSE06": 404, "DD-r²SCAN": 411, "r²SCAN": 390}, "elastic_constants_in_HSE06_GPa": {"C11": 841, "C12": 186, "C44": 482}, "band_gap_eV": {"HSE06": 5.8, "DD-r²SCAN": 6.7, "r²SCAN": 5.0}, "gap_under_pressure_meV_per_GPa": {"HSE06": 3.3, "DD-r²SCAN": 3.8, "r²SCAN": 3.3, "G₀W₀": 5.0}, "dipole_to_add_per_unit_charge_for_the_conduction_band_in_HSE06_eV": [1.3, 1.3, 1.3, 0.0, 0.0, 0.0]}, "states": [{"charge": 2, "net_spin_μB": 0, "structure_in_HSE06": {"point_group_within_0.04_Å": "1", "in_words": "One H lies between the sites, with 1 N at 0.99 Å and 1 B at 1.42 Å. One Si has 4 N at 1.67 to 1.71 Å, and lies on a site of B, which in the perfect crystal has 4 neighbours at a mean 1.56 Å. The host's other largest moves are B by 0.47 Å.", "nearest_atoms_Å": ["Si 1.10 -0.15 0.49", "H -1.10 0.15 -0.49", "N -1.74 0.86 -0.25", "B -0.50 -0.41 -1.65", "N 2.06 0.81 -0.48", "N 2.05 -1.13 1.46", "N 0.11 0.81 1.46", "N 0.15 -1.14 -0.51"]}, "Bader_charges_and_volumes_in_HSE06": "H +0.24 e and 1.6 Å³; Si +3.20 e and 2.7 Å³; the perfect host's B +2.24 e and 1.5 Å³; the perfect host's N -2.24 e and 10.1 Å³", "elastic_dipole_eV": {"HSE06": [28.5, 27.5, 31.0, 6.9, -7.3, -4.9], "DD-r²SCAN": [28.7, 27.7, 31.3, 7.1, -7.5, -5.0], "r²SCAN": [28.4, 27.7, 30.6, 7.2, -7.5, -5.4]}, "relaxation_volume_Å3": {"HSE06": 11.5, "DD-r²SCAN": 11.4, "r²SCAN": 11.9}, "relaxation_volume_with_the_Fermi_level_at_the_conduction_band_Å3": {"HSE06": 12.6, "DD-r²SCAN": 12.6, "r²SCAN": 12.9}, "slopes_of_the_formation_energy": {"meV_per_%_of_biaxial_strain": {"(0 0 1)": {"HSE06": -424, "DD-r²SCAN": -429, "r²SCAN": -431}, "(0 1 0)": {"HSE06": -474, "DD-r²SCAN": -481, "r²SCAN": -473}, "(1 0 0)": {"HSE06": -459, "DD-r²SCAN": -465, "r²SCAN": -463}}, "meV_per_%_of_strain_under_uniaxial_stress": {"[1 1 0]": {"HSE06": -165, "DD-r²SCAN": -167, "r²SCAN": -163}, "[1 -1 0]": {"HSE06": -263, "DD-r²SCAN": -266, "r²SCAN": -271}, "[1 0 -1]": {"HSE06": -311, "DD-r²SCAN": -317, "r²SCAN": -312}, "[0 1 1]": {"HSE06": -300, "DD-r²SCAN": -305, "r²SCAN": -305}, "[0 1 -1]": {"HSE06": -164, "DD-r²SCAN": -165, "r²SCAN": -161}, "[1 0 1]": {"HSE06": -167, "DD-r²SCAN": -168, "r²SCAN": -164}}}}, {"charge": 0, "net_spin_μB": 0, "structure_in_HSE06": {"point_group_within_0.04_Å": "3m", "in_words": "One Si has 1 H at 1.41 Å and 4 N at 1.71 to 1.76 Å, and lies on a site of B, which in the perfect crystal has 4 neighbours at a mean 1.56 Å. One H lies between the sites, with 1 Si at 1.41 Å and 3 B at 1.58 Å.", "nearest_atoms_Å": ["Si -0.41 0.41 0.41", "H 0.41 -0.41 -0.41", "B 1.32 0.49 -1.32", "B 1.32 -1.32 0.49", "B -0.49 -1.32 -1.32", "N 0.49 -0.49 1.56", "N -1.56 -0.49 -0.49", "N 0.49 1.56 -0.49", "N -1.42 1.42 1.42"]}, "Bader_charges_and_volumes_in_HSE06": "Si +3.19 e and 2.6 Å³; H -0.72 e and 2.9 Å³", "elastic_dipole_eV": {"HSE06": [24.1, 24.1, 24.1, -2.7, 2.7, 2.7], "DD-r²SCAN": [24.4, 24.4, 24.4, -2.7, 2.7, 2.7], "r²SCAN": [23.7, 23.7, 23.7, -2.6, 2.6, 2.6]}, "relaxation_volume_Å3": {"HSE06": 9.6, "DD-r²SCAN": 9.5, "r²SCAN": 9.7}, "slopes_of_the_formation_energy": {"meV_per_%_of_biaxial_strain": {"(0 0 1), (0 1 0), (1 0 0)": {"HSE06": -376, "DD-r²SCAN": -382, "r²SCAN": -374}}, "meV_per_%_of_strain_under_uniaxial_stress": {"[1 1 0], [0 1 -1], [1 0 1]": {"HSE06": -216, "DD-r²SCAN": -220, "r²SCAN": -214}, "[1 -1 0], [1 0 -1], [0 1 1]": {"HSE06": -163, "DD-r²SCAN": -166, "r²SCAN": -162}}}}], "levels": [{"transition": "(+2/0)", "above_the_valence_band_eV": {"HSE06": 2.45, "DD-r²SCAN": 2.89, "r²SCAN": 1.89}, "growth_of_its_distance_from_the_valence_band_meV_per_GPa": {"HSE06": -6, "DD-r²SCAN": -6, "r²SCAN": -7}, "growth_of_its_distance_from_the_conduction_band_meV_per_GPa": {"HSE06": 9, "DD-r²SCAN": 10, "r²SCAN": 10}}], "agreement_of_the_methods": "Each of the defect's volumes and slopes has 3 methods. Of the 17 that aren't close to zero, they agree on every sign, and their range is a median 2% of the largest size. They agree on the order of the charges' volumes.", "series_in_HSE06": {"hydrostatic_pressure": {"volume_change_%": [-1.5, 0.0, 1.5], "pressure_GPa": [6.24, 0.0, -5.89], "band_gap_eV": [5.824, 5.805, 5.784], "charge_+2": {"change_in_formation_energy_meV": [440, 0, -431], "the_same_at_the_conduction_band_meV": [478, 0, -472], "mean_distance_from_H_to_its_1_nearest_N_Å": [0.99, 0.988, 0.986], "mean_distance_from_Si_to_its_4_nearest_N_Å": [1.676, 1.683, 1.69]}, "charge_0": {"change_in_formation_energy_meV": [367, 0, -357], "mean_distance_from_Si_to_its_1_nearest_H_Å": [1.405, 1.41, 1.413], "mean_distance_from_H_to_its_1_nearest_Si_Å": [1.405, 1.41, 1.413]}, "(+2/0)_above_the_valence_band_eV": [2.413, 2.449, 2.486]}, "biaxial_strain_on_(0 0 1)_unless_another_is_named": {"strain_%": [-2.0, -1.0, 0.0, 1.0, 2.0], "stress_GPa": [-20.32, -9.8, 0.0, 9.12, 17.6], "volume_change_per_unit_strain": 1.56, "band_gap_eV": [5.566, 5.687, 5.805, 5.522, 5.257], "rise_of_the_valence_top_beyond_its_mean_slope_meV": [110, 52, 0, 95, 186], "what_spin–orbit_coupling_would_add_to_that_rise_meV": [-1, -1, 0, -8, -7], "charge_+2": {"plane": ["(0 0 1)", "(0 0 1)", null, "(0 1 0)", "(0 1 0)"], "change_in_formation_energy_meV": [1056, 525, 0, -285, -583], "the_same_at_the_conduction_band_meV": [579, 290, 0, -850, -1678], "mean_distance_from_H_to_its_1_nearest_N_Å": [0.994, 0.991, 0.988, 0.989, 0.989], "mean_distance_from_Si_to_its_4_nearest_N_Å": [1.669, 1.676, 1.683, 1.69, 1.697]}, "charge_0": {"change_in_formation_energy_meV": [776, 382, 0, -370, -729], "mean_distance_from_Si_to_its_1_nearest_H_Å": [1.401, 1.405, 1.41, 1.414, 1.418], "mean_distance_from_H_to_its_1_nearest_Si_Å": [1.401, 1.405, 1.41, 1.414, 1.418]}, "(+2/0)_above_the_valence_band_eV": [2.309, 2.378, 2.449, 2.406, 2.376]}, "uniaxial_stress_along_[1 1 0]_unless_another_is_named": {"strain_%": [-1.0, 0.0, 1.0], "stress_GPa": [-9.84, 0.0, 9.25], "volume_change_per_unit_strain": 0.79, "band_gap_eV": [5.718, 5.805, 5.655], "rise_of_the_valence_top_beyond_its_mean_slope_meV": [53, 0, 47], "what_spin–orbit_coupling_would_add_to_that_rise_meV": [-7, 0, -7], "charge_+2": {"direction": ["[0 1 -1]", null, "[1 0 -1]"], "change_in_formation_energy_meV": [271, 0, -222], "the_same_at_the_conduction_band_meV": [98, 0, -521], "mean_distance_from_H_to_its_1_nearest_N_Å": [0.986, 0.988, 0.987], "mean_distance_from_Si_to_its_4_nearest_N_Å": [1.679, 1.683, 1.686]}, "charge_0": {"direction": ["[1 -1 0]", null, "[1 1 0]"], "change_in_formation_energy_meV": [163, 0, -216], "mean_distance_from_Si_to_its_1_nearest_H_Å": [1.405, 1.41, 1.409], "mean_distance_from_H_to_its_1_nearest_Si_Å": [1.405, 1.41, 1.409]}, "(+2/0)_above_the_valence_band_eV": [2.395, 2.449, 2.452]}}, "run_times": ["HSE06 relaxation and search for lower states of the perfect supercell, in the DFT code (256 atoms): 29 s on one H200.", "HSE06 relaxation and search for lower states, in the DFT code, 2 runs (257 atoms): 32 to 39 s each on one H100.", "HSE06 relaxations and searches for lower states under strain of the perfect supercell, in the DFT code, 2 runs (256 atoms): 44 to 46 s each on one H100.", "HSE06 relaxations and searches for lower states under strain of the perfect supercell, in the DFT code, 5 runs (256 atoms): 42 to 103 s each on one H200.", "HSE06 relaxations and searches for lower states under strain, in the DFT code, 2 runs (257 atoms): 183 to 263 s each on one H100.", "DD-r²SCAN relaxation and search for lower states of the perfect supercell, in the DFT code (256 atoms): 29 s on one H200.", "DD-r²SCAN relaxation and search for lower states, in the DFT code, 2 runs (257 atoms): 33 to 34 s each on one H100.", "r²SCAN relaxation and search for lower states of the perfect supercell, in the DFT code (256 atoms): 100 s on 8 vCPUs (AMD EPYC).", "r²SCAN relaxation and search for lower states, in the DFT code, 2 runs (257 atoms): 132 to 211 s each on 8 vCPUs (AMD EPYC)."]}